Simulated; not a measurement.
{"material": "amorphous Si₆₉Ta₂₁Ti₁₀ oxynitride with 29% N", "family": "silicate, aluminate and oxynitride glasses", "design": {"Al": 0, "Mg": 0, "Sr": 0, "La": 0, "Y": 0, "Sc": 0, "Ta": 21, "Ti": 10, "nitrogen": 29}, "nominal_atomic_percent": {"Si": 24.31, "Ta": 7.4, "Ti": 3.52, "O": 45.99, "N": 18.78}, "method": "One small cell of this glass, which a learned potential quenched from the melt. r²SCAN in the DFT code relaxed the atoms without spin, in a cell whose volume the potential had set, and HSE06 was run on the result. A gap lies between a cell's highest filled and lowest empty levels at Γ, so tail and defect states count. The formation energy is from the elements' crystals and O₂ and N₂ molecules, with no correction. The quench is many orders of magnitude faster than any real melt's, and the glass has no hydrogen or pores, so a deposited film may be denser or lighter. This composition may crystallise, unmix or lose nitrogen when it is really melted.", "check_against_measurements": "None of these values has been checked against measurements.", "atoms_in_the_cell": {"N": 15, "O": 36, "Si": 20, "Ta": 5, "Ti": 3}, "shows_crystalline_order": false, "formation_energy_ev_per_atom": -2.3, "r2scan_gap_ev": 2.565, "hse06_gap_ev": 3.518, "relaxation": {"converged": true, "steps": 8, "energy_change_ev": -0.253, "largest_force_left_ev_per_angstrom": 0.02}, "structure_from_the_learned_potential": {"cubic_cell_side_angstrom": 10.331, "positions_angstrom": {"N": [[2.408, 4.328, 0.932], [1.739, 2.757, 6.71], [5.08, 6.265, 1.878], [1.288, 3.846, 3.74], [6.655, 1.69, 5.8], [6.323, 3.788, 2.799], [4.069, 2.059, 1.275], [9.539, 7.161, 2.249], [3.079, 8.309, 1.02], [2.419, 8.008, 5.701], [3.734, 4.331, 6.446], [3.838, 4.191, 3.383], [6.852, 0.317, 7.896], [2.377, 6.468, 2.956], [8.772, 2.391, 2.83]], "O": [[8.141, 2.844, 8.787], [1.939, 4.936, 8.53], [0.946, 6.442, 0.143], [2.932, 8.619, 8.448], [8.914, 9.139, 6.131], [7.35, 0.84, 0.551], [8.523, 9.667, 2.832], [5.194, 9.08, 9.706], [4.067, 6.628, 9.678], [8.111, 4.223, 0.818], [0.448, 1.387, 4.885], [0.473, 8.499, 7.712], [5.016, 4.261, 0.011], [8.82, 4.864, 3.441], [8.624, 5.314, 8.671], [1.303, 8.67, 3.271], [8.691, 9.252, 8.906], [1.882, 0.059, 6.797], [6.53, 6.286, 9.62], [8.003, 7.115, 4.586], [4.372, 8.214, 3.588], [0.221, 6.592, 4.69], [4.787, 6.976, 6.629], [6.458, 9.037, 5.596], [7.543, 8.458, 0.73], [6.067, 0.853, 3.126], [7.54, 7.235, 7.235], [0.054, 3.905, 9.973], [9.826, 0.829, 7.317], [5.547, 5.65, 4.702], [10.203, 9.142, 0.835], [4.481, 10.1, 6.286], [3.608, 1.776, 4.367], [3.306, 2.887, 9.006], [6.314, 4.969, 7.251], [9.062, 3.113, 5.922]], "Si": [[3.689, 3.303, 0.223], [3.795, 8.233, 9.767], [1.562, 7.438, 4.292], [0.948, 1.302, 6.43], [5.233, 5.844, 0.162], [8.839, 8.581, 1.66], [2.353, 4.681, 2.657], [2.712, 3.736, 7.727], [7.766, 8.05, 5.861], [5.296, 5.075, 3.181], [9.223, 6.447, 3.723], [3.8, 7.377, 2.29], [7.227, 5.961, 8.192], [7.975, 3.847, 2.402], [1.33, 4.922, 10.046], [6.059, 0.244, 6.402], [9.54, 9.477, 7.593], [8.807, 4.051, 9.684], [1.952, 8.819, 7.183], [5.06, 5.379, 6.271]], "Ta": [[1.08, 7.847, 1.448], [6.985, 9.788, 9.679], [8.034, 1.999, 7.069], [4.365, 8.389, 5.466], [4.814, 2.288, 2.93]], "Ti": [[2.748, 3.251, 5.014], [7.712, 0.879, 2.381], [9.977, 2.935, 4.253]]}}, "structure_relaxed_by_dft": {"cubic_cell_side_angstrom": 10.331, "positions_angstrom": {"N": [[2.406, 4.324, 0.924], [1.738, 2.776, 6.722], [5.042, 6.253, 1.872], [1.278, 3.87, 3.733], [6.608, 1.701, 5.83], [6.324, 3.81, 2.833], [4.065, 2.064, 1.303], [9.549, 7.161, 2.285], [3.067, 8.313, 1.019], [2.451, 8.021, 5.696], [3.714, 4.337, 6.444], [3.829, 4.166, 3.381], [6.886, 0.258, 7.885], [2.371, 6.467, 2.956], [8.787, 2.399, 2.805]], "O": [[8.106, 2.873, 8.785], [1.946, 4.954, 8.543], [0.969, 6.463, 0.183], [2.951, 8.64, 8.449], [8.94, 9.096, 6.157], [7.349, 0.842, 0.506], [8.497, 9.648, 2.815], [5.196, 9.083, 9.726], [4.058, 6.637, 9.668], [8.101, 4.244, 0.825], [0.535, 1.398, 4.862], [0.504, 8.513, 7.722], [5.002, 4.253, 10.327], [8.837, 4.852, 3.463], [8.605, 5.332, 8.661], [1.293, 8.682, 3.28], [8.765, 9.291, 8.961], [1.904, 0.08, 6.792], [6.503, 6.272, 9.615], [8.036, 7.064, 4.642], [4.334, 8.244, 3.577], [0.256, 6.588, 4.706], [4.794, 6.977, 6.694], [6.48, 9.02, 5.553], [7.547, 8.428, 0.695], [6.125, 0.884, 3.067], [7.502, 7.278, 7.286], [0.032, 3.947, 9.967], [9.841, 0.823, 7.284], [5.46, 5.736, 4.694], [10.183, 9.131, 0.851], [4.492, 10.038, 6.273], [3.542, 1.771, 4.34], [3.296, 2.868, 9.015], [6.315, 4.974, 7.218], [9.091, 3.042, 5.88]], "Si": [[3.683, 3.288, 0.229], [3.802, 8.237, 9.771], [1.578, 7.444, 4.284], [0.959, 1.323, 6.436], [5.204, 5.831, 0.156], [8.818, 8.536, 1.66], [2.354, 4.673, 2.646], [2.714, 3.742, 7.739], [7.769, 8.039, 5.884], [5.267, 5.071, 3.187], [9.254, 6.426, 3.75], [3.786, 7.377, 2.278], [7.202, 5.962, 8.19], [7.969, 3.858, 2.412], [1.326, 4.946, 10.053], [6.07, 0.22, 6.409], [9.554, 9.481, 7.608], [8.783, 4.071, 9.681], [1.976, 8.844, 7.177], [5.026, 5.377, 6.273]], "Ta": [[1.093, 7.897, 1.464], [6.994, 9.767, 9.671], [8.015, 2.022, 7.045], [4.407, 8.332, 5.452], [4.803, 2.277, 2.95]], "Ti": [[2.693, 3.223, 4.993], [7.738, 0.865, 2.335], [10.009, 2.901, 4.204]]}}, "run_times": ["a learned potential's quench at 7 K/ps in LAMMPS, 4 melts to a run, 4 runs (400 to 403 atoms): 3,385 to 4,172 s each on 4 vCPUs (AMD EPYC).", "a learned potential's quench of 6 small cells in LAMMPS (82 atoms): 286 s on 4 vCPUs (AMD EPYC).", "r²SCAN relaxation, 6 runs (77 to 82 atoms): 43 to 159 s each on 16 vCPUs (Intel Xeon).", "r²SCAN single point, 6 runs (77 to 82 atoms): 9 to 13 s each on 16 vCPUs (Intel Xeon).", "HSE06 single point, 6 runs (77 to 82 atoms): 20 to 73 s each on 16 vCPUs (Intel Xeon)."]}